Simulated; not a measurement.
{"material": "amorphous Si₄₈Sr₂₉Ta₂₃ oxynitride with 32% N", "family": "silicate, aluminate and oxynitride glasses", "design": {"Al": 0, "Mg": 0, "Sr": 29, "La": 0, "Y": 0, "Sc": 0, "Ta": 23, "Ti": 0, "nitrogen": 32}, "nominal_atomic_percent": {"Si": 18.65, "Sr": 11.27, "Ta": 8.94, "O": 41.58, "N": 19.56}, "method": "One small cell of this glass, which a learned potential quenched from the melt. r²SCAN in the DFT code relaxed the atoms without spin, in a cell whose volume the potential had set, and HSE06 was run on the result. A gap lies between a cell's highest filled and lowest empty levels at Γ, so tail and defect states count. The formation energy is from the elements' crystals and O₂ and N₂ molecules, with no correction. The quench is many orders of magnitude faster than any real melt's, and the glass has no hydrogen or pores, so a deposited film may be denser or lighter. This composition may crystallise, unmix or lose nitrogen when it is really melted.", "check_against_measurements": "None of these values has been checked against measurements.", "atoms_in_the_cell": {"N": 15, "O": 32, "Si": 14, "Sr": 9, "Ta": 7}, "shows_crystalline_order": false, "formation_energy_ev_per_atom": -2.434, "r2scan_gap_ev": 2.931, "hse06_gap_ev": 3.874, "relaxation": {"converged": true, "steps": 10, "energy_change_ev": -0.332, "largest_force_left_ev_per_angstrom": 0.026}, "structure_from_the_learned_potential": {"cubic_cell_side_angstrom": 10.423, "positions_angstrom": {"N": [[4.131, 2.8, 1.928], [9.545, 9.884, 7.373], [0.483, 5.443, 10.412], [7.346, 5.977, 3.475], [6.945, 0.593, 7.411], [0.582, 2.786, 9.265], [6.219, 0.799, 3.092], [3.406, 4.24, 6.683], [1.739, 6.255, 8.072], [1.393, 7.983, 1.34], [1.234, 5.409, 5.137], [6.853, 3.659, 2.467], [1.761, 5.484, 2.403], [9.636, 4.836, 7.944], [4.672, 5.605, 2.276]], "O": [[3.877, 9.728, 3.323], [3.312, 7.624, 6.428], [7.0, 1.935, 10.37], [10.236, 9.567, 10.055], [8.813, 0.687, 5.346], [0.941, 3.044, 6.611], [5.382, 4.623, 4.728], [7.691, 5.526, 0.391], [4.916, 0.6, 0.377], [6.503, 9.117, 9.509], [1.568, 8.945, 8.109], [8.965, 2.303, 7.492], [4.638, 1.026, 8.137], [0.248, 0.165, 1.941], [9.376, 3.401, 1.009], [3.612, 4.567, 9.913], [4.348, 7.179, 9.086], [1.638, 3.174, 1.194], [0.931, 9.918, 4.605], [5.937, 8.846, 4.654], [5.836, 2.912, 6.64], [9.844, 7.45, 8.703], [4.876, 0.636, 5.47], [0.581, 7.786, 6.037], [1.996, 3.274, 4.223], [2.358, 10.279, 0.489], [9.628, 6.515, 2.071], [6.626, 8.334, 2.024], [8.289, 7.856, 5.558], [5.553, 5.412, 7.367], [8.902, 9.115, 3.516], [9.867, 4.174, 3.439]], "Si": [[0.955, 9.578, 0.903], [8.585, 0.799, 6.965], [5.537, 1.305, 6.771], [5.03, 4.296, 6.25], [0.399, 3.666, 0.231], [0.187, 5.941, 8.778], [1.035, 4.593, 3.662], [0.734, 6.459, 1.403], [10.411, 9.03, 8.53], [1.847, 7.666, 7.093], [5.225, 10.232, 4.048], [5.934, 4.984, 3.217], [1.96, 4.034, 5.791], [10.302, 3.253, 7.852]], "Sr": [[2.358, 7.769, 4.023], [7.398, 4.036, 8.891], [2.797, 1.778, 9.693], [8.914, 1.307, 2.986], [2.228, 1.111, 2.954], [9.247, 5.665, 5.566], [8.261, 7.912, 0.318], [5.725, 8.106, 7.132], [4.248, 8.606, 0.858]], "Ta": [[3.369, 4.492, 1.469], [8.416, 4.855, 1.967], [6.17, 0.487, 9.369], [7.37, 7.962, 3.667], [5.855, 2.036, 1.729], [9.8, 9.288, 5.333], [3.61, 5.684, 8.347]]}}, "structure_relaxed_by_dft": {"cubic_cell_side_angstrom": 10.423, "positions_angstrom": {"N": [[4.122, 2.81, 1.939], [9.569, 9.897, 7.374], [0.486, 5.394, 0.009], [7.347, 5.995, 3.45], [6.955, 0.628, 7.387], [0.544, 2.754, 9.252], [6.17, 0.792, 3.059], [3.404, 4.271, 6.686], [1.738, 6.252, 8.103], [1.343, 7.974, 1.317], [1.241, 5.435, 5.117], [6.84, 3.663, 2.407], [1.763, 5.453, 2.409], [9.63, 4.85, 7.945], [4.666, 5.575, 2.236]], "O": [[3.847, 9.707, 3.337], [3.293, 7.616, 6.423], [7.085, 1.883, 10.363], [10.273, 9.638, 10.039], [8.795, 0.628, 5.33], [0.937, 3.089, 6.601], [5.361, 4.661, 4.701], [7.794, 5.592, 0.388], [4.919, 0.638, 0.324], [6.633, 9.174, 9.519], [1.576, 8.929, 8.13], [8.975, 2.33, 7.425], [4.667, 1.082, 8.129], [0.21, 0.155, 1.944], [9.354, 3.373, 1.001], [3.597, 4.584, 9.892], [4.398, 7.188, 9.03], [1.637, 3.109, 1.175], [0.88, 9.833, 4.563], [5.914, 8.879, 4.696], [5.839, 2.942, 6.593], [9.861, 7.456, 8.798], [4.849, 0.682, 5.458], [0.513, 7.795, 6.11], [2.013, 3.273, 4.241], [2.371, 10.272, 0.563], [9.65, 6.475, 2.137], [6.574, 8.378, 2.058], [8.21, 7.838, 5.597], [5.553, 5.422, 7.35], [8.884, 9.04, 3.496], [9.889, 4.117, 3.453]], "Si": [[0.95, 9.585, 0.914], [8.601, 0.804, 6.954], [5.556, 1.344, 6.752], [5.017, 4.32, 6.226], [0.396, 3.612, 0.237], [0.182, 5.937, 8.82], [1.041, 4.565, 3.675], [0.736, 6.428, 1.408], [10.417, 9.033, 8.542], [1.84, 7.661, 7.102], [5.183, 10.239, 4.058], [5.953, 4.986, 3.19], [1.968, 4.067, 5.789], [10.305, 3.267, 7.838]], "Sr": [[2.345, 7.679, 4.012], [7.458, 4.048, 8.995], [2.736, 1.71, 9.623], [8.912, 1.357, 2.967], [2.224, 1.123, 2.944], [9.251, 5.657, 5.559], [8.359, 8.0, 0.457], [5.819, 8.078, 7.124], [4.232, 8.608, 0.873]], "Ta": [[3.337, 4.492, 1.46], [8.456, 4.846, 1.956], [6.206, 0.518, 9.356], [7.325, 7.97, 3.696], [5.801, 2.013, 1.698], [9.77, 9.25, 5.341], [3.601, 5.686, 8.347]]}}, "run_times": ["a learned potential's quench at 7 K/ps in LAMMPS, 4 melts to a run, 4 runs (399 to 401 atoms): 3,568 to 4,222 s each on 4 vCPUs (AMD EPYC).", "a learned potential's quench of 6 small cells in LAMMPS (77 atoms): 264 s on 4 vCPUs (AMD EPYC).", "r²SCAN relaxation, 6 runs (77 to 82 atoms): 49 to 181 s each on 16 vCPUs (AMD EPYC, Intel Xeon).", "r²SCAN single point, 6 runs (77 to 82 atoms): 7 to 11 s each on 16 vCPUs (AMD EPYC).", "HSE06 single point, 6 runs (77 to 82 atoms): 13 to 23 s each on 16 vCPUs (AMD EPYC)."]}